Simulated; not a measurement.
{"property": "how strain changes a point defect's energies", "host": "polar Hf0.5Zr0.5O2 with its cations ordered", "formula": "HfZrO4", "defect": "Fe on a site of Hf", "symbol": "Fe_Hf", "method": "Plane-wave PAW DFT, in a supercell of 144 sites with one k-point away from Γ, Gaussian smearing of 0.01 eV and no symmetry, at 0 K and without vibrations, dispersion or spin–orbit coupling. Each charge starts from its own lowest site, structure and spin, which a search of many sites, rebonded shapes and random moves had found in r²SCAN and HSE06, without strain. HSE06 relaxed the atoms to 0.005 eV/Å without strain, and to 0.01 at each strain of the series. DD-r²SCAN and r²SCAN each moved the atoms again, without strain. Each method has its own lattice and elastic constants, and its cutoff's middle is 510 eV in HSE06, 570 eV in DD-r²SCAN and 570 eV in r²SCAN. DD-r²SCAN is a dielectric-dependent global hybrid on r²SCAN, whose 20.5% of exact exchange is the inverse of r²SCAN's optical permittivity. Each relaxed cell was searched for lower electronic states, with an open shell's net spin held. A strained one starts from the unstrained structure and magnetic order, so another form may come lower under strain. Dipoles come from the stress less the perfect supercell's, averaged over the defect's own symmetry. Charged formation energies have Kumagai and Oba's correction, with r²SCAN's static permittivity and its slope in the strain. Their dipoles take the band edge's own slope, in place of the program's estimated offset.", "known_error": "Against measurements, and as a share of their mean size, HSE06 missed the volumes of 12 dopants in Si, Ge, GaAs and diamond by 20% on average, the pressure shifts of 16 levels in Si, Ge, GaAs and InP by 19%, and the traceless dipoles of 6 defects in Si and diamond by 26%, with every clear sign right. Most of those levels' shifts are largely the band's own. No other host was checked, and so no oxide or nitride.", "definitions": "Strain and stress are positive in tension. The conventional cell's a lies along x and its b in the plane of x and y, and tensors are listed as xx, yy, zz, yz, xz and xy. The elastic dipole is minus the formation energy's slope in the strain, with the atoms' chemical potentials fixed. The relaxation volume is that energy's slope in the pressure, where 1 Å³ is 6.24 meV/GPa. It's the crystal's change of volume at a fixed number of sites. An atom's listed neighbours are only its nearest, and may leave out bonds that are over about a tenth longer. A charged defect's values depend on where its electrons go, and have the Fermi level tied to the valence band's top unless they name the conduction band. Where a strain splits either edge, dipoles and slopes take its mean, while the series takes the highest valence state and the lowest conduction one. Under biaxial strain the crystal is a film on the named plane with a free face, and under uniaxial stress a bar along the named direction with free sides, both by linear elasticity. The values hold only for the printed form and its copies under the host's symmetry. Any form on an unlike site or along an unlike bond wasn't strained, though it can lie close in energy and have slopes of the other sign.", "notes": ["By the search it can also take the charge 0, +1 and +2, at which it wasn't strained.", "All the methods share a supercell and k-point that needn't have the host's symmetry. Where an unpaired electron has nearly equal orbitals to choose from, that can pick one or turn the dipole.", "At some strains the program doubted the state or energy of the charge -2 (changed_orbitals)."], "host_crystal": {"space_group": "Pc", "a_b_c_Å": {"HSE06": [5.256, 5.046, 5.072], "DD-r²SCAN": [5.242, 5.034, 5.059], "r²SCAN": [5.265, 5.051, 5.078]}, "β_in_HSE06_degrees": 90.2, "volume_per_atom_Å3": {"HSE06": 11.21, "DD-r²SCAN": 11.13, "r²SCAN": 11.25}, "bulk_modulus_GPa": {"HSE06": 215, "DD-r²SCAN": 227, "r²SCAN": 214}, "elastic_constants_in_HSE06_GPa": {"C11": 370, "C12": 141, "C13": 105, "C22": 415, "C23": 132, "C25": 3, "C33": 406, "C35": 3, "C44": 95, "C46": -2, "C55": 88, "C66": 130}, "band_gap_eV": {"HSE06": 5.63, "DD-r²SCAN": 6.36, "r²SCAN": 4.47}, "gap_under_pressure_meV_per_GPa": {"HSE06": 10.9, "DD-r²SCAN": 13.5, "r²SCAN": 13.0}, "dipole_to_add_per_unit_charge_for_the_conduction_band_in_HSE06_eV": [-0.3, 3.6, 4.3, 0.0, 0.6, 0.0]}, "states": [{"charge": -1, "net_spin_μB": 5, "structure_in_HSE06": {"point_group_within_0.04_Å": "1", "in_words": "One Fe has 6 O at 1.96 to 2.23 Å, and lies 0.16 Å from a site of Hf, which in the perfect crystal has 7 neighbours at a mean 2.15 Å. The largest moments, in μB, are 4.24 on Fe, 0.14 on O, 0.12 on O and 0.10 on O.", "nearest_atoms_Å": ["Fe 0.00 0.00 0.00", "O -0.97 -1.51 -0.80", "O 0.45 -0.91 1.74", "O 1.65 -0.93 -0.82", "O -1.44 1.06 1.10", "O 0.94 1.44 -1.33", "O 1.19 1.46 1.20"]}, "Bader_charges_and_volumes_in_HSE06": "Fe +1.97 e and 8.0 Å³; the perfect host's Hf +2.78 e and 9.7 Å³; the perfect host's O -1.38 e and 11.9 Å³; the perfect host's Zr +2.74 e and 9.8 Å³", "elastic_dipole_eV": {"HSE06": [-1.6, -0.8, -0.3, -1.5, 1.7, -1.3], "DD-r²SCAN": [-2.1, -0.9, -0.4, -1.6, 1.5, -1.2], "r²SCAN": [-1.9, -0.6, -0.2, -1.2, 1.4, -1.1]}, "relaxation_volume_Å3": {"HSE06": -0.7, "DD-r²SCAN": -0.8, "r²SCAN": -0.7}, "relaxation_volume_with_the_Fermi_level_at_the_conduction_band_Å3": {"HSE06": -2.5, "DD-r²SCAN": -3.0, "r²SCAN": -2.8}, "slopes_of_the_formation_energy": {"meV_per_%_of_biaxial_strain": {"(0 0 1)": {"HSE06": 22, "DD-r²SCAN": 28, "r²SCAN": 24}}, "meV_per_%_of_strain_under_uniaxial_stress": {"[1 0 0]": {"HSE06": 14, "DD-r²SCAN": 18, "r²SCAN": 16}}}}, {"charge": -2, "net_spin_μB": 4, "structure_in_HSE06": {"point_group_within_0.04_Å": "1", "in_words": "One Fe has 6 O at 2.09 to 2.31 Å, and lies on a site of Hf, which in the perfect crystal has 7 neighbours at a mean 2.15 Å. The largest moments, in μB, are 3.67 on Fe.", "nearest_atoms_Å": ["Fe 0.00 0.00 0.00", "O -0.98 1.62 -0.88", "O 0.49 0.91 1.84", "O -1.48 -1.07 1.16", "O 1.71 1.00 -0.92", "O 1.23 -1.50 1.22", "O 1.08 -1.50 -1.40"]}, "Bader_charges_and_volumes_in_HSE06": "Fe +1.51 e and 9.6 Å³", "elastic_dipole_eV": {"HSE06": [0.5, 7.6, 7.4, -0.2, 0.3, 0.7], "DD-r²SCAN": [0.5, 7.9, 7.7, -0.3, 0.1, 0.6], "r²SCAN": [0.1, 7.1, 7.0, -0.2, 0.1, 0.8]}, "relaxation_volume_Å3": {"HSE06": 3.6, "DD-r²SCAN": 3.7, "r²SCAN": 3.4}, "relaxation_volume_with_the_Fermi_level_at_the_conduction_band_Å3": {"HSE06": 0.1, "DD-r²SCAN": -0.7, "r²SCAN": -0.8}, "slopes_of_the_formation_energy": {"meV_per_%_of_biaxial_strain": {"(0 0 1)": {"HSE06": -38, "DD-r²SCAN": -37, "r²SCAN": -30}}, "meV_per_%_of_strain_under_uniaxial_stress": {"[1 0 0]": {"HSE06": 29, "DD-r²SCAN": 32, "r²SCAN": 32}}}}], "levels": [{"transition": "(-1/-2)", "above_the_valence_band_eV": {"HSE06": 3.38, "DD-r²SCAN": 3.93, "r²SCAN": 2.94}, "growth_of_its_distance_from_the_valence_band_meV_per_GPa": {"HSE06": 27, "DD-r²SCAN": 28, "r²SCAN": 26}, "growth_of_its_distance_from_the_conduction_band_meV_per_GPa": {"HSE06": -16, "DD-r²SCAN": -15, "r²SCAN": -13}}], "agreement_of_the_methods": "Each of the defect's volumes and slopes has 3 methods. Of the 10 that aren't close to zero, they differ on the sign of 1 (the volume of the charge -2 at the conduction band), and their range is a median 19% of the largest size. They agree on the order of the charges' volumes.", "series_in_HSE06": {"hydrostatic_pressure": {"volume_change_%": [-1.5, 0.0, 1.5], "pressure_GPa": [3.38, 0.0, -3.06], "band_gap_eV": [5.668, 5.627, 5.598], "charge_-1": {"change_in_formation_energy_meV": [-18, 0, 9], "mean_distance_from_Fe_to_its_5_nearest_O_Å": [2.059, 2.062, 2.065]}, "charge_-2": {"change_in_formation_energy_meV": [75, 0, -73], "mean_distance_from_Fe_to_its_6_nearest_O_Å": [2.181, 2.191, 2.2]}, "(-1/-2)_above_the_valence_band_eV": [3.474, 3.38, 3.299]}, "biaxial_strain_on_(0 0 1)": {"strain_%": [-2.0, -1.0, 0.0, 1.0, 2.0], "stress_GPa": [-10.21, -4.89, 0.0, 4.36, 8.01], "volume_change_per_unit_strain": 1.42, "band_gap_eV": [5.648, 5.638, 5.627, 5.625, 5.643], "rise_of_the_valence_top_beyond_its_mean_slope_meV": [0, -1, 0, -4, -19], "charge_-1": {"change_in_formation_energy_meV": [-97, -34, 0, 10, 0], "mean_distance_from_Fe_to_its_5_nearest_O_Å": [2.062, 2.062, 2.062, 2.061, 2.059]}, "charge_-2": {"change_in_formation_energy_meV": [28, 30, 0, -45, -98], "mean_distance_from_Fe_to_its_6_nearest_O_Å": [2.176, 2.183, 2.191, 2.197, 2.2]}, "(-1/-2)_above_the_valence_band_eV": [3.505, 3.444, 3.38, 3.325, 3.282]}, "uniaxial_stress_along_[1 0 0]": {"strain_%": [-1.0, 0.0, 1.0], "stress_GPa": [-3.24, 0.0, 2.98], "volume_change_per_unit_strain": 0.55, "band_gap_eV": [5.607, 5.627, 5.648], "charge_-1": {"change_in_formation_energy_meV": [-19, 0, 7], "mean_distance_from_Fe_to_its_5_nearest_O_Å": [2.064, 2.062, 2.059]}, "charge_-2": {"change_in_formation_energy_meV": [-34, 0, 25], "mean_distance_from_Fe_to_its_6_nearest_O_Å": [2.19, 2.191, 2.191]}, "(-1/-2)_above_the_valence_band_eV": [3.366, 3.38, 3.398]}}, "run_times": ["HSE06 relaxation and search for lower states of the perfect supercell, in the DFT code (144 atoms): 38 s on one H100.", "HSE06 relaxation and search for lower states, in the DFT code, 2 runs (144 atoms): 33 to 67 s each on one H200.", "HSE06 relaxations and searches for lower states under strain of the perfect supercell, in the DFT code, 2 runs (144 atoms): 71 to 140 s each on one H200.", "HSE06 relaxations and searches for lower states under strain of the perfect supercell, in the DFT code (144 atoms): 72 s on one H100.", "HSE06 relaxations and searches for lower states under strain, in the DFT code, 2 runs (144 atoms): 199 to 551 s each on one H200.", "DD-r²SCAN relaxation and search for lower states of the perfect supercell, in the DFT code (144 atoms): 51 s on one H100.", "DD-r²SCAN relaxation and search for lower states, in the DFT code, 2 runs (144 atoms): 48 to 77 s each on one H200.", "r²SCAN relaxation and search for lower states of the perfect supercell, in the DFT code (144 atoms): 185 s on 8 vCPUs (AMD EPYC).", "r²SCAN relaxation and search for lower states, in the DFT code, 2 runs (144 atoms): 329 to 1,004 s each on 8 vCPUs (Intel Xeon)."]}